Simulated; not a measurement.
{"formula": "LiP4N7", "space_group": "C2/c", "property": "effective masses", "method": {"name": "r²SCAN without spin–orbit coupling or phonons, as the bare bands' conductivity masses, averaged over each edge's carriers at 300 K", "program": "The DFT code and BoltzTraP2 26.3.1", "known_error": "In our tests against HSE06 with spin–orbit coupling, r²SCAN's mean masses were 8% off for the electrons of 12 semiconductors and 13% off for the holes of nine, which were mostly too light."}, "notes": ["A carrier's mass is the harmonic mean over directions.", "The distance to the next band is the least at one k-point, among the states within 0.1 eV of the edge.", "Values are capped at 50 mₑ. A heavier mass is only rough, and the interpolation's noise can make it far too light.", "Coordinates of k are in the reciprocal axes of the conventional cell.", "The remaining notes are on the crystal's structure and ground state.", "The gap in r²SCAN is typically 20 to 30% too narrow, by our tests."], "structure": {"cell": {"a": 11.897, "b": 8.315, "c": 5.122, "beta": 101.41}, "sites": [["Li", "4e", 0, 0.2126, 0.25], ["P", "8f", 0.1226, 0.4235, 0.7751], ["P", "8f", 0.1615, 0.0752, 0.8226], ["N", "4e", 0, 0.4972, 0.25], ["N", "8f", 0.1208, 0.064, 0.1034], ["N", "8f", 0.1301, 0.2444, 0.6809], ["N", "8f", 0.1914, 0.4553, 0.0899]], "relaxed_in": "r²SCAN", "starting_structure": "a guess, made by putting other elements into another crystal's structure, and relaxing or resizing it with learned potentials"}, "values": {"electron_mass_mₑ": 0.75, "electron_masses_by_direction_mₑ": {"at 5° from the normal to the bc plane": 0.51, "along b": 0.77, "at 5° from c": 1.4}, "electron_density_of_states_mass_mₑ": 1.3, "effective_density_of_conduction_states_at_300_K_per_cm3": 3.7e+19, "conduction_bottom_at": "near k = (0, 0.41, 0)", "distance_to_the_next_conduction_band_eV": 0.58, "hole_mass_mₑ": 1.5, "hole_masses_by_direction_mₑ": {"along c": 0.5, "normal to the bc plane": "over 50", "along b": "over 50"}, "hole_density_of_states_mass_mₑ": 7.0, "effective_density_of_valence_states_at_300_K_per_cm3": 4.7e+20, "valence_top_at": "zone-boundary point k = (1, 0, 0)", "distance_to_the_next_valence_band_eV": 0.62}, "ground_state": {"method": "r²SCAN", "program": "dft", "energy_above_hull_meV_per_atom": 0, "magnetic_order": "none"}, "notes_on_the_results": {"notes": ["Holes, whose edge lies at the zone-boundary point k = (1, 0, 0): 0.50 mₑ along c, 150 normal to the bc plane and 260 along b, with a harmonic mean of 1.49. Their density-of-states mass, with all bands and valleys, is 7.02 mₑ. At the edge's own wavevector, the next band lies 0.77 eV lower. Among the states within 0.1 eV of the edge, that vertical distance falls to about 0.62 eV."]}, "run_times": {"this_property": ["r²SCAN single point with band energies, 5 runs (24 atoms, 45 k-points): from 14 s (bands at 257 k-points) to 33 s (bands at 320 k-points) on 16 vCPUs (Intel Xeon), summing to 1.7 min.", "r²SCAN single point with band energies (24 atoms, 45 k-points, bands at 1 k-point): 12 s on 4 vCPUs (Intel Xeon).", "BoltzTraP2, band interpolation and Boltzmann transport (24 atoms, 3 bands, 578 irreducible k-points): 7 s on 4 vCPUs (AMD EPYC).", "Together these used 28 vCPU-minutes."]}}